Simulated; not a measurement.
{"title": "Ordered monolayers of R–COOH (R = undec-10-enyl) on bare Al(111)", "method": "Plane-wave PAW DFT in VASP 6.6.1, at 0 K with no vibrations. rev-vdW-DF2 relaxed the structures, and r²SCAN+rVV10, optB88-vdW and BEEF-vdW are single points on those. The three vdW-DFs use VASP's recommended PAW datasets at 500 eV, and r²SCAN+rVV10 harder ones at 600 eV. The single points have real-space projectors, a dipole correction and on a metal a finer mesh of k-points than the relaxations. Smearing is Gaussian, of 0.15 eV on a metal and otherwise 0.03, and energies are extrapolated to none. At each density, rigid molecules with extended chains were packed from random starts, the learned potential PET-MAD-S with D3 relaxed and varied the best of those, and DFT relaxed the lowest few. The free molecule is the lowest of up to four conformers, with its chain extended.", "known_errors": "This kind of calculation missed our marks against measured monolayers, each of which was compared at its measured density, or else at the one with the lowest energy per molecule. For 33 layers the change of work function was off by 0.5 to 0.6 eV (69 to 87%, by the functional), mostly too negative, which is about as poor as guessing one value. Only 8 of those were measured from a clean face, and there rev-vdW-DF2 was off by 0.4 eV (56%). The tilts of 22 were off by 23° (109%), mostly too large. The thicknesses of 13 were off by 18%, and the densities of 18 by 19%, both mostly too small. The energies are unchecked. A second, harder search of 55 random layers found a packing over 0.1 eV lower for 3 of them, by up to 0.3 eV (16%). It moved their changes of work function, which depend strongly on the packing, by about 0.14 eV (12%) on average, and by up to 1.6 eV. Finer k-points moved 16 layers' energies by at most 0.02 eV (0.3% on average). The layer is a perfect crystal with at most three molecules in its cell, on a flat face. So small a cell can space the heads unevenly, which overstates a layer's crowding. A real layer has disordered chains, domains and pinholes, and may rebuild the face, as thiolates do on Cu, Ag and Au by binding adatoms. The search started from the stated form of the head, with acidic protons free to move, so another form may be lower. No barrier to forming the layer, or to its falling apart, was calculated. The energies leave out the entropy that a gas loses on binding, and any solvent, so they don't by themselves say which density forms. ", "face": {"name": "bare Al(111)", "made": "The slab was cut from the bulk crystal, with 4 atomic layers. The lowest 2 are held at the bulk's places. It keeps the lattice constants of r²SCAN+rVV10, and was relaxed again in each layer's own cell.", "known_error": "This slab is thin: in single points with six more planes, three layers bound 0.05 to 0.14 eV (3 to 4%) more weakly, and their changes of work function were up to 0.1 eV (8%) more negative."}, "molecule": {"formula": "C₁₂H₂₂O₂", "smiles": "OC(=O)CCCCCCCCCC=C", "R": "undec-10-enyl"}, "equation": "R–COOH → RCOO* + ½ H₂", "notation": "* marks what is on the face, and a negative energy is downhill from the clean face and the gas. A tilt is from the face's normal, and the thickness runs from the clean face's highest atom to each molecule's highest, both other than H, and is averaged over the cell's molecules. The change of work function is that of the vacuum level over the face, against that under the slab.", "layers": [{"molecules_per_nm²": 4.84, "area_per_molecule_Å²": 20.7, "molecules_in_the_cell": 1, "k_points": "10×10", "energy_of_the_equation_per_molecule_eV": {"rev-vdW-DF2": -2.58, "r²SCAN+rVV10": -2.61, "optB88-vdW": -3.08, "BEEF-vdW": -2.27}, "energy_per_area_in_rev-vdW-DF2_eV_per_nm²": -12.5, "change_of_work_function_eV": {"rev-vdW-DF2": -1.38, "r²SCAN+rVV10": -1.53, "optB88-vdW": -1.33, "BEEF-vdW": -1.3}, "work_function_of_the_clean_slab_eV": {"rev-vdW-DF2": 4.32, "r²SCAN+rVV10": 4.21, "optB88-vdW": 4.26, "BEEF-vdW": 4.32}, "tilt_of_each_tail_degrees": [33], "thickness_Å": 14.4, "gauche_bonds_within_the_cell's_tails": 0, "each_molecule's_bonds_to_the_face_Å": ["O–Al 1.92, O–Al 1.94"], "packings_relaxed_with_the_potential": 64, "DFT's_other_packings_above_it_eV_per_molecule": [0.03, 0.03]}, {"molecules_per_nm²": 4.15, "area_per_molecule_Å²": 24.1, "molecules_in_the_cell": 2, "k_points": "4×9", "energy_of_the_equation_per_molecule_eV": {"rev-vdW-DF2": -2.61, "r²SCAN+rVV10": -2.61, "optB88-vdW": -3.1, "BEEF-vdW": -2.33}, "energy_per_area_in_rev-vdW-DF2_eV_per_nm²": -10.8, "change_of_work_function_eV": {"rev-vdW-DF2": -1.28, "r²SCAN+rVV10": -1.41, "optB88-vdW": -1.24, "BEEF-vdW": -1.2}, "work_function_of_the_clean_slab_eV": {"rev-vdW-DF2": 4.23, "r²SCAN+rVV10": 4.15, "optB88-vdW": 4.21, "BEEF-vdW": 4.27}, "tilt_of_each_tail_degrees": [46, 42], "thickness_Å": 12.9, "gauche_bonds_within_the_cell's_tails": 0, "each_molecule's_bonds_to_the_face_Å": ["O–Al 1.93, O–Al 1.93", "O–Al 1.92, O–Al 1.93"], "packings_relaxed_with_the_potential": 80, "DFT's_other_packings_above_it_eV_per_molecule": [0.01, 0.12]}, {"molecules_per_nm²": 3.63, "area_per_molecule_Å²": 27.6, "molecules_in_the_cell": 1, "k_points": "7×8", "energy_of_the_equation_per_molecule_eV": {"rev-vdW-DF2": -2.6, "r²SCAN+rVV10": -2.59, "optB88-vdW": -3.09, "BEEF-vdW": -2.31}, "energy_per_area_in_rev-vdW-DF2_eV_per_nm²": -9.4, "change_of_work_function_eV": {"rev-vdW-DF2": -1.29, "r²SCAN+rVV10": -1.41, "optB88-vdW": -1.26, "BEEF-vdW": -1.23}, "work_function_of_the_clean_slab_eV": {"rev-vdW-DF2": 4.3, "r²SCAN+rVV10": 4.17, "optB88-vdW": 4.23, "BEEF-vdW": 4.29}, "tilt_of_each_tail_degrees": [52], "thickness_Å": 11.6, "gauche_bonds_within_the_cell's_tails": 0, "each_molecule's_bonds_to_the_face_Å": ["O–Al 1.92, O–Al 1.93"], "packings_relaxed_with_the_potential": 80, "DFT's_other_packings_above_it_eV_per_molecule": [0.03, 0.04]}], "between_the_densities": {"molecules_per_nm²_with_the_lowest_energy_per_molecule": {"rev-vdW-DF2": 4.15, "r²SCAN+rVV10": 4.15, "optB88-vdW": 4.15, "BEEF-vdW": 4.15}, "one_density_is_within_0.05_eV_of_the_lowest_in_every_method": true, "energy_of_each_added_molecule_eV": {"from 3.63 to 4.15 per nm²": {"rev-vdW-DF2": -2.6, "r²SCAN+rVV10": -2.8, "optB88-vdW": -3.2, "BEEF-vdW": -2.5}, "from 4.15 to 4.84 per nm²": {"rev-vdW-DF2": -2.4, "r²SCAN+rVV10": -2.6, "optB88-vdW": -3.0, "BEEF-vdW": -1.9}}, "note": "An added molecule's energy is a small difference between two layers, which magnifies their errors several times."}, "structure_of_one_layer": {"molecules_per_nm²": 4.84, "cell_Å": [[-4.23, -2.442, 0.0], [0.0, -4.885, 0.0], [0.0, 0.0, 42.0]], "atoms_Å": ["Al -2.82 -3.26 1.00 held", "Al -1.41 -4.07 3.30 held", "Al 0.04 0.02 5.70", "Al -2.77 -3.26 8.20", "Al -1.41 -0.81 1.00 held", "Al 0.00 -1.63 3.30 held", "Al -2.85 -4.86 5.75", "Al -1.38 -0.83 7.91", "Al 0.00 -3.26 1.00 held", "Al -2.82 -1.63 3.30 held", "Al -1.40 -2.48 5.69", "Al 0.04 -3.28 8.26", "O -4.09 -5.42 10.17", "C -3.61 -4.37 10.73", "O -2.96 -3.46 10.09", "C -3.89 -4.14 12.19", "C -2.89 -3.23 12.90", "C -3.33 -2.88 14.31", "C -2.35 -1.94 15.03", "C -2.82 -1.54 16.43", "C -1.84 -0.62 17.16", "C -2.31 -0.21 18.55", "C -1.32 0.68 19.30", "C -1.78 1.04 20.71", "C -0.78 1.85 21.47", "C -0.15 1.44 22.57", "H -3.99 -5.12 12.69", "H -4.90 -3.68 12.22", "H -2.76 -2.32 12.29", "H -1.89 -3.72 12.92", "H -4.33 -2.40 14.27", "H -3.46 -3.80 14.91", "H -1.36 -2.43 15.10", "H -2.20 -1.03 14.42", "H -2.99 -2.45 17.04", "H -3.81 -1.04 16.36", "H -1.67 0.29 16.54", "H -0.86 -1.12 17.23", "H -2.51 -1.12 19.15", "H -3.29 0.32 18.48", "H -1.13 1.60 18.71", "H -0.34 0.15 19.36", "H -2.01 0.12 21.27", "H -2.73 1.61 20.64", "H -0.54 2.84 21.05", "H -0.37 0.46 23.01", "H 0.59 2.06 23.08"]}, "run_times": ["rev-vdW-DF2 relaxation of a molecule in VASP, with the learned potential PET-MAD-S choosing the steps, 4 runs (36 atoms): 355 to 685 s each on 32 vCPUs (AMD EPYC, Intel Xeon).", "single points of a molecule in VASP, in rev-vdW-DF2, optB88-vdW, BEEF-vdW (36 atoms): 365 s on 32 vCPUs (AMD EPYC).", "single points of a molecule in VASP, in r²SCAN+rVV10 (36 atoms): 386 s on 32 vCPUs (AMD EPYC).", "rev-vdW-DF2 relaxation of a molecule in VASP, with the learned potential PET-MAD-S choosing the steps (2 atoms): 160 s on 8 vCPUs (AMD EPYC).", "single points of a molecule in VASP, in rev-vdW-DF2, optB88-vdW, BEEF-vdW (2 atoms): 206 s on 8 vCPUs (AMD EPYC).", "single points of a molecule in VASP, in r²SCAN+rVV10 (2 atoms): 183 s on 8 vCPUs (AMD EPYC).", "search over packings with the learned potential PET-MAD-S and D3, 2 runs (47 to 51 atoms): 229 to 240 s each on 16 vCPUs (AMD EPYC, Intel Xeon).", "rev-vdW-DF2 relaxation in VASP, with the learned potential PET-MAD-S choosing the steps, 11 runs (12 to 47 atoms): 373 to 915 s each on 16 vCPUs (AMD EPYC, Intel Xeon).", "single points in VASP, in rev-vdW-DF2, optB88-vdW, BEEF-vdW, 6 runs (12 to 47 atoms): 534 to 1,444 s each on 16 vCPUs (AMD EPYC, Intel Xeon).", "single points in VASP, in r²SCAN+rVV10, 6 runs (12 to 98 atoms): 419 to 3,700 s each on 32 vCPUs (AMD EPYC, Intel Xeon).", "single points in VASP, in rev-vdW-DF2, with spin (47 atoms): 795 s on 16 vCPUs (AMD EPYC).", "search over packings with the learned potential PET-MAD-S and D3 (98 atoms): 530 s on 32 vCPUs (AMD EPYC).", "rev-vdW-DF2 relaxation in VASP, with the learned potential PET-MAD-S choosing the steps, 7 runs (51 to 98 atoms): 549 to 3,081 s each on 32 vCPUs (AMD EPYC, Intel Xeon).", "single points in VASP, in rev-vdW-DF2, optB88-vdW, BEEF-vdW, 4 runs (51 to 98 atoms): 1,027 to 1,776 s each on 32 vCPUs (AMD EPYC).", "single points in VASP, in rev-vdW-DF2, with spin, 2 runs (51 to 98 atoms): 275 to 965 s each on 32 vCPUs (AMD EPYC)."]}